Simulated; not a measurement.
{"series": "Adsorption of oxidants on Mo(110), with half a layer of O in threefold hollows (2×1)", "what_changes": "the oxidant", "about": "These values are gathered from the members' own records, and the series may have further members that aren't given here. A pair of members is compared in the methods that have both. The methods disagree on it if two put it in opposite orders, each by more than any stated margin, and it's otherwise too close to tell if one is within that margin. Signs are counted likewise. A percentage is null where the mean size is within the margin. Agreement between methods doesn't show that they're right.", "quantities": [{"quantity": "adsorption energy, in eV", "methods_and_checks": ["Plane-wave PAW DFT, with one adsorbate in a periodic slab's cell. A learned potential proposed the poses, r²SCAN+rVV10 relaxed the best, and the other functionals took its lowest structure, which they relaxed again on metals and left as it was elsewhere, so another form may be lower in them. Each value is for the lowest structure found in which the adsorbate stays whole, counted from the clean slab and the free adsorbate, and is negative for binding. A member that reacted in every start, or in effect in its lowest structure, is missing. Reactions weren't searched for and no barrier was calculated, so a member with no remark on a lower product may be only metastable too. Members can also differ in their cell, as each one's coverage shows, and unlike surfaces in their slab's thickness and in how fully they're ended."], "members": [{"member": "H2O", "note": "0.9 per nm²; O bonded to the surface's Mo at 2.32 Å; its class is unchecked against measurements", "r²SCAN+rVV10": -0.78, "rev-vdW-DF2": -0.67, "vdW-DF2": -0.55, "RPBE": -0.23}, {"member": "H2O2", "note": "0.9 per nm²; O bonded to the surface's Mo at 2.37 Å, hydrogen-bonded; the search also met a lower product of a reaction, at -6.39 eV in r²SCAN+rVV10; its class is unchecked against measurements", "r²SCAN+rVV10": -0.97, "rev-vdW-DF2": -0.81, "RPBE": -0.2}, {"member": "N2O", "note": "0.9 per nm²; N bonded to the surface's Mo at 2.05 Å; the search also met a lower product of a reaction, at -4.60 eV in r²SCAN+rVV10; its class is unchecked against measurements", "r²SCAN+rVV10": -1.1, "rev-vdW-DF2": -0.96, "vdW-DF2": -0.28}, {"member": "CO2", "note": "0.9 per nm²; C bonded to the surface's Mo at 2.09 Å; its class is unchecked against measurements", "r²SCAN+rVV10": -0.56, "rev-vdW-DF2": -0.37}], "agreement": {"margin": 0.05, "all methods": {"on_each_member's_sign": {"agree": 4, "disagree": 0}, "on_each_pair's_order": {"agree": 4, "disagree": 1, "too_close_to_tell": 1}}, "rev-vdW-DF2 against r²SCAN+rVV10": {"on_each_member's_sign": {"agree": 4, "disagree": 0}, "on_each_pair's_order": {"agree": 6, "disagree": 0}, "mean_difference": 0.15, "mean_absolute_difference_as_percent_of_the_mean_size": 17.6, "mean_absolute_difference_in_changes_between_members_as_percent_of_their_mean_size": 14.4}, "vdW-DF2 against r²SCAN+rVV10": {"on_each_member's_sign": {"agree": 2, "disagree": 0}, "on_each_pair's_order": {"agree": 0, "disagree": 1}, "mean_difference": 0.525, "mean_absolute_difference_as_percent_of_the_mean_size": 55.9, "mean_absolute_difference_in_changes_between_members_as_percent_of_their_mean_size": 184.4}, "RPBE against r²SCAN+rVV10": {"on_each_member's_sign": {"agree": 2, "disagree": 0}, "on_each_pair's_order": {"agree": 0, "disagree": 0, "too_close_to_tell": 1}, "mean_difference": 0.66, "mean_absolute_difference_as_percent_of_the_mean_size": 75.4, "mean_absolute_difference_in_changes_between_members_as_percent_of_their_mean_size": 115.8}}}]}